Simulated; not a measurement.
{"formula": "Li4RaN2", "space_group": "I4_1/amd", "property": "Bader charges", "method": {"name": "r²SCAN, with Bader's analysis of the density", "program": "our DFT code", "known_error": "In our tests on over 100 crystals, our DFT code's and VASP's mean charges of an element differed by 0.01 e in the median, and by about 0.3 e at most, in perchlorates, where our DFT code's match a calculation with all the electrons."}, "notes": ["A Bader charge is not an oxidation state: in a salt it's usually smaller, and in an alloy it also counts how the atoms share the space.", "Our own script averages the atoms' charges, and gives any maximum of the density on a bond between two like atoms of a non-metal or metalloid to those atoms.", "The values leave out spin–orbit coupling.", "The remaining notes are on the crystal's structure and ground state.", "Nearly all the compounds of Ra from which the hull is built are copies of like elements' compounds, so a missing competing phase is likelier than usual."], "values": {"mean_charges_e": {"Li": 0.85, "Ra": 1.24, "N": -2.31}, "mean_basin_volumes_Å3": {"Li": 3.7, "Ra": 33.0, "N": 30.1}}, "structure": {"origin_choice": 2, "cell": {"a": 3.871, "c": 28.866}, "sites": [["Li", "8e", 0, 0.25, 0.2971], ["Li", "8e", 0, 0.25, 0.7705], ["Ra", "4a", 0, 0.75, 0.125], ["N", "8e", 0, 0.25, 0.052]], "relaxed_in": "r²SCAN", "starting_structure": "a guess, made by putting other elements into another crystal's structure, with its cell estimated from like compounds, by learned potentials and a fit to DFT's volumes"}, "ground_state": {"method": "r²SCAN", "program": "our DFT code", "energy_above_hull_meV_per_atom": 16, "magnetic_order": "none"}, "notes_on_the_results": {"notes": ["The remaining notes are on the crystal's structure and ground state.", "At its size, the gap in r²SCAN is typically 20 to 40% too narrow, by our tests, and can be under half the real one."]}, "run_times": {"this_property": ["Our DFT code, r²SCAN single point with Bader charges (14 atoms, 200 k-points): 20 s on 4 vCPUs (Intel Xeon)."]}}